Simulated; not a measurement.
{"title": "Diffusion of Os through hexagonal VN, as an interstitial", "series": ["Guests in hexagonal VN, between the sites", "Os in conducting nitrides, between the sites"], "method": "Plane-wave PAW DFT in our DFT code, in a neutral periodic cell of the ideal crystal, of fixed size, at 0 K, with no zero-point energy or spin–orbit coupling. The learned potential PET-OMat-S 1.0 proposed starting structures, and gives none of the values. r²SCAN relaxed them with quicker settings: a 2×2×2 k-mesh, a smearing of 0.2 eV, coarser grids, larger cores for a host's late metals, and plane waves that fade out around 390 eV. r²SCAN's energies are single points at those structures, on a 6×6×6 mesh (interpolated from a coarser one) with that cutoff at 570 eV and a search for lower electronic and magnetic states, and are extrapolated from a smearing of 0.1 eV to none. PBEsol, RPBE and optB86b-vdW gave single points on the coarse mesh, with spin only where r²SCAN has moments and with those structures stretched to each one's own lattice, and take r²SCAN's correction for the mesh.", "search": "The potential found 35 forms and tried 125 paths between them. r²SCAN then made 30 relaxations, screened the saddles that could matter by single points, and made 24 climbing-image elastic bands, from bent starts. No saddle's vibrations were calculated. The search lets the guest push out a host atom that stays near, but adds no other defect to the ideal crystal. This is diffusion through the perfect lattice, while in a real film grain boundaries are often much faster.", "definitions": "The migration barrier is the highest saddle of the lowest path found on which the guest can travel without end, over the defect's lowest form. The highest saddle over the guest's own element is the solution energy plus the barrier. The guest comes from hexagonal close-packed Os. A relaxation volume is by how much the defect would swell the crystal at a fixed shape (which the bulk modulus also assumes), and directions are on the conventional cell's three axes.", "known_errors": "Interstitials' barriers in compounds haven't been checked against measurements. In tests, a final mesh 1.6 times as dense moved 9 barriers by 0.01 eV on average (0.4% of their size, and 0.03 eV at most), and 21 vacancies' formation energies by 0.03 eV on average (1.4% of their size, and 0.13 eV at most). Cells of twice the size moved 14 barriers by 0.09 eV on average (3.0% of their size, and 0.39 eV at most), and 12 vacancies' formation energies by 0.07 eV on average (2.3% of their size, and 0.29 eV at most). VASP in our DFT code's place moved 7 barriers by 0.01 eV on average (0.3% of their size, and 0.02 eV at most), and 4 vacancies' formation energies by 0.01 eV on average (0.3% of their size, and 0.02 eV at most). The search can miss a lower path or form. Of 53 routes that a test searched again, twice as hard and with other potentials, 4 ended with a saddle or a resting form over 0.1 eV lower, and 2 with one that much higher, by up to 23% of the barrier. ", "host": {"name": "hexagonal VN", "structure": "WC type", "space_group": "P-6m2 (187)", "r²SCAN lattice constants, Å": [2.728, 2.728, 2.633], "r²SCAN bulk modulus, GPa": 359, "supercell": "128 sites, at least 10.53 Å from their images", "formation energy, eV per atom": {"r²SCAN": -1.35, "PBEsol": -1.38, "RPBE": -0.97, "optB86b-vdW": -1.37}, "r²SCAN mean Bader charges, e": {"V": 1.49, "N": -1.49}, "r²SCAN chemical potentials, in eV from the pure elements'": {"V-rich": {"V": 0.0, "N": -2.71}, "N-rich": {"V": -2.71, "N": 0.0}}}, "values": {"migration barrier, eV": {"r²SCAN": 1.28, "PBEsol": 1.6, "RPBE": 1.34, "optB86b-vdW": 1.42}, "solution energy, eV": {"r²SCAN": 13.17, "PBEsol": 13.11, "RPBE": 12.34, "optB86b-vdW": 12.81}, "highest saddle over the guest's own element, eV": {"r²SCAN": 14.45, "PBEsol": 14.71, "RPBE": 13.68, "optB86b-vdW": 14.23}, "directions": "That barrier is for travel within the (0 0 1) plane or any equivalent.", "migration barrier in all three dimensions, eV": {"r²SCAN": 1.53, "PBEsol": 1.6, "RPBE": 1.37, "optB86b-vdW": 1.5}, "with the guest never resting on a host atom's site": {"lowest such form over the lowest of all, eV": {"r²SCAN": 0.85, "PBEsol": 1.29, "RPBE": 1.14, "optB86b-vdW": 1.14}, "migration barrier from that form, eV": {"r²SCAN": 1.01, "PBEsol": 0.65, "RPBE": 0.5, "optB86b-vdW": 0.67}}, "agreement": "r²SCAN, PBEsol, RPBE and optB86b-vdW put the migration barrier from 1.28 to 1.60 eV, a spread of 25% of r²SCAN's value."}, "rates": {"about": "Each is log₁₀ of a rate in s⁻¹, as ν exp(−E/kT) with that functional's energy. ν is 1.9 THz, the frequency in a sine-shaped well of the limiting hop's r²SCAN height, length and mass. That leaves out the entropy and the number of equivalent hops, which can add two or more decades, and an error of 0.1 eV is 0.75 decades at 400 °C.", "one interstitial's passages over the highest saddle": {"100 °C": {"r²SCAN": -5.0, "PBEsol": -9.3, "RPBE": -5.8, "optB86b-vdW": -6.9}, "400 °C": {"r²SCAN": 2.7, "PBEsol": 0.3, "RPBE": 2.2, "optB86b-vdW": 1.7}, "800 °C": {"r²SCAN": 6.3, "PBEsol": 4.8, "RPBE": 6.0, "optB86b-vdW": 5.6}}}, "the lowest form, in r²SCAN": {"form": "The guest is on a site of V, 0.47 Å from its centre. An atom of V (2.2 Å from the guest) lies off the sites, 1.67 Å from an atom of N.", "guest's nearest atoms' distances, Å": {"N": [1.96, 1.99, 2.1, 2.15, 2.31], "V": [2.18, 2.44, 2.5, 2.51]}, "guest's Bader charge, e": 0.65, "guest's Bader volume, Å³": 12.4, "guest's moment, μB": 0.0, "relaxation volume, Å³": 23.1, "atoms around the guest (x y z from it, Å)": "N -0.36 1.48 -1.22; N 1.14 -1.09 -1.22; N -0.33 1.40 1.53; N 1.14 -1.04 1.49; V -0.72 -1.61 1.28; N -1.71 -1.11 -1.09; V 1.06 2.19 0.19; V 2.48 -0.25 0.17; V -0.33 -0.25 -2.47; V -1.70 2.13 0.20; V 1.12 -2.69 0.13; V -0.31 -0.17 2.92; N -2.12 -0.93 1.89; N 2.42 1.33 -1.16; V -3.07 -0.28 0.23; N 2.42 1.34 1.52; V 1.04 2.13 -2.47; V -1.76 -2.94 0.04; V 2.42 -0.25 -2.47; N -3.05 1.31 -1.10"}, "the highest saddle, in r²SCAN": {"on a hop in which": "the guest moves 1.4 Å, an atom of V moves 1.28 Å and an atom of V moves 1.28 Å", "guest's nearest atoms' distances, Å": {"N": [1.82, 1.84], "V": [2.09, 2.1, 2.37]}, "guest's Bader charge, e": 0.35, "guest's Bader volume, Å³": 13.3, "guest's moment, μB": 0.0, "relaxation volume, Å³": 26.5, "atoms around the guest (x y z from it, Å)": "N -0.58 0.43 -1.67; N -0.56 0.42 1.70; V 1.47 1.48 0.05; V -0.50 -2.04 0.09; V -2.00 1.26 0.04; V 2.35 -1.25 0.03; N 1.00 -2.09 -1.33; N 1.01 -2.08 1.42; N 2.40 0.34 -1.34; N 2.39 0.33 1.41; V -0.44 -1.26 -2.62; V -0.44 -1.24 2.69; V 0.94 1.14 -2.64; V 0.94 1.14 2.70; N -1.86 -2.08 -1.34; N -1.88 -2.06 1.43; N 0.94 2.76 -1.34; N 0.93 2.76 1.41; V -3.18 -1.23 0.03; N -3.20 0.35 -1.30; V -1.89 1.18 -2.68; N -3.20 0.35 1.36"}, "path": {"about": "Energies here are r²SCAN's with the quicker settings, over form A, which is the lowest with the final ones. These hops can be repeated without end, and each round advances the guest by 2.73 Å along [1 1 0] on average.", "forms": {"A": {"energy, eV": 0.0, "form": "The guest is on a site of V, 0.47 Å from its centre. An atom of V (2.2 Å from the guest) lies off the sites, 1.67 Å from an atom of N."}, "B": {"energy, eV": 0.89, "form": "The guest is on a site of V, 0.66 Å from its centre. An atom of V (2.1 Å from the guest) lies off the sites, 2.02 Å from an atom of V."}, "C": {"energy, eV": 0.8, "form": "The guest is on a site of V, 0.2 Å from its centre. An atom of V (2.6 Å from the guest) lies off the sites, 1.75 Å from an atom of N."}, "D": {"energy, eV": 0.47, "form": "The guest is on a site of V, 0.01 Å from its centre. An atom of V (4.0 Å from the guest) lies off the sites, 1.67 Å from an atom of N."}}, "hops": [{"from": "A", "to": "B", "in which": "an atom of V moves 1.13 Å", "top, eV": 1.21}, {"from": "B", "to": "B", "in which": "the guest moves 1.4 Å, an atom of V moves 1.28 Å and an atom of V moves 1.28 Å", "top, eV": 1.29}, {"from": "B", "to": "A", "in which": "an atom of V moves 1.13 Å", "top, eV": 1.21}, {"from": "A", "to": "C", "in which": "an atom of V moves 1.06 Å", "top, eV": 1.05}, {"from": "C", "to": "D", "in which": "an atom of V moves 1.27 Å", "top, eV": 0.93}, {"from": "D", "to": "D", "in which": "an atom of V moves 1.6 Å and an atom of V moves 1.6 Å", "top, eV": 0.93}, {"from": "D", "to": "C", "in which": "an atom of V moves 1.27 Å", "top, eV": 0.93}, {"from": "C", "to": "A", "in which": "an atom of V moves 1.06 Å", "top, eV": 1.05}]}, "run_times": ["r²SCAN relaxation of the perfect supercell, in our DFT code (128 atoms): 50 s on 16 vCPUs (AMD EPYC).", "r²SCAN single points at the full cutoff, on the fine mesh with a search for lower electronic states, and on the coarse mesh, in our DFT code, 8 runs (128 to 129 atoms): 40 to 66 s each on one H100.", "single points in PBEsol, RPBE, optB86b-vdW, in our DFT code, 2 runs (128 to 129 atoms): 11 to 89 s each on one H100.", "relaxations of a reference crystal or molecule in each functional, in our DFT code, 8 runs (1 to 2 atoms): 5 to 28 s each on 8 vCPUs (AMD EPYC, AMD EPYC 9755).", "a search for forms and paths with the learned potential PET-OMat-S 1.0, which only proposes structures (129 atoms): 1,620 s on 8 vCPUs (AMD EPYC).", "a stretch of the search for the lowest path, which is many r²SCAN relaxations and elastic bands, in our DFT code (129 atoms): 842 s on one H100."]}